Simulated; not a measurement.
{"series": "Guests between the atoms in MgZn3Se4 (P-43m)", "what_changes": "the guest", "about": "These values are gathered from the members' own records, and the series may have further members that aren't given here. A pair of members is compared in the methods that have both. The methods disagree on it if two put it in opposite orders, each by more than any stated margin, and it's otherwise too close to tell if one is within that margin. Signs are counted likewise. A percentage is null where the mean size is within the margin. Agreement between methods doesn't show that they're right.", "quantities": [{"quantity": "the donor level, at which it stops being positive, in eV below the conduction-band bottom", "methods_and_checks": ["Each member is one guest atom in a supercell at one k-point, corrected for the cell's size, and usually by a larger cell in r²SCAN, which in narrow gaps has four. With VASP its structures were searched for in PBEsol and relaxed in r²SCAN, with rVV10 where that is named. The hybrids HSE06 and DD-RSH-CAM, in our DFT code, start mainly from those and from each other's, and r²SCAN's levels are set against HSE06's band edges, so the three aren't independent. Spin–orbit coupling is left out. Where an element has several sites, members may be on different ones. A value that isn't settled is left out, and the members' own records have further doubts. On 104 measured levels r²SCAN was 14% of the gap off on average, which passed our mark. It missed on 3d metals on a site and in Ge. On 105 measured levels HSE06 was 13% of the gap off on average, which passed our mark. It missed on 3d metals on a site, on interstitials and in Ge. On 98 measured levels DD-RSH-CAM was 16% of the gap off on average, which passed our mark. It missed on 3d metals on a site, on interstitials, in Ge, on single acceptors, on interstitial hydrogen and on 3d metals. The tests of the method as it's run here weren't blind: the calculation, and our rules for which values count, were refined after results on those cases had been seen, though nothing was fitted to them. In earlier blind tests against measurement, all three passed our mark on hydrogen and missed it on single donors, and r²SCAN passed it on 3d metals and missed it on single acceptors. A level in the gap is never negative, so the tally of signs says nothing here."], "members": [{"member": "H", "note": "It is (+1/−1) in each method.", "r²SCAN": 0.9, "HSE06": 0.84, "DD-RSH-CAM": 1.21}, {"member": "B", "r²SCAN": 0.61, "HSE06": 0.47, "DD-RSH-CAM": 0.85}, {"member": "C", "r²SCAN": 1.43, "HSE06": 1.27, "DD-RSH-CAM": 1.72}, {"member": "N", "r²SCAN": 1.87, "HSE06": 1.9, "DD-RSH-CAM": 2.3}, {"member": "O", "r²SCAN": 2.46, "HSE06": 2.51, "DD-RSH-CAM": 2.91}, {"member": "F", "note": "It is (+1/−1) in each method.", "r²SCAN": 2.12, "HSE06": 2.02, "DD-RSH-CAM": 2.47}, {"member": "Na", "note": "A hydrogen-like model gives it in each method.", "r²SCAN": 0.03, "HSE06": 0.03, "DD-RSH-CAM": 0.03}, {"member": "Al", "note": "It is (+1/−1) in DD-RSH-CAM. A hydrogen-like model gives it in r²SCAN and HSE06. It was also given starting structures that our other runs suggested, which other members may have lacked. At a charge of +3 it has taken one Mg's site in r²SCAN, so the atom without a site is the host's. At a charge of +1 it has taken one Zn's site in r²SCAN, so the atom without a site is the host's.", "r²SCAN": 0.03, "HSE06": 0.03, "DD-RSH-CAM": 0.17}, {"member": "Si", "note": "At a charge of +4 it has taken one Mg's site in r²SCAN, so the atom without a site is the host's.", "r²SCAN": 1.02, "HSE06": 1.02, "DD-RSH-CAM": 1.34}, {"member": "P", "r²SCAN": 1.18, "HSE06": 1.03, "DD-RSH-CAM": 1.39}, {"member": "Ar", "note": "It is (+2/0) in each method. Its charges are probably the host's.", "r²SCAN": 1.95, "HSE06": 1.9, "DD-RSH-CAM": 2.37}, {"member": "K", "note": "A hydrogen-like model gives it in HSE06. None is counted, though there may be one, in r²SCAN and DD-RSH-CAM.", "HSE06": 0.03}, {"member": "Fe", "note": "It isn't settled in HSE06 and DD-RSH-CAM.", "r²SCAN": 0.1}, {"member": "Co", "note": "It isn't settled in HSE06 and DD-RSH-CAM.", "r²SCAN": 0.1}, {"member": "Ni", "note": "It isn't settled in DD-RSH-CAM.", "r²SCAN": 1.13, "HSE06": 0.52}, {"member": "Cu", "note": "A hydrogen-like model gives it in each method.", "r²SCAN": 0.03, "HSE06": 0.03, "DD-RSH-CAM": 0.03}, {"member": "As", "note": "It is (+1/−1) in HSE06 and DD-RSH-CAM.", "r²SCAN": 0.96, "HSE06": 0.88, "DD-RSH-CAM": 1.24}, {"member": "Mo", "r²SCAN": 0.41, "HSE06": 0.3, "DD-RSH-CAM": 0.53}, {"member": "Ru", "r²SCAN": 0.96, "HSE06": 0.86, "DD-RSH-CAM": 1.18}, {"member": "Pd", "r²SCAN": 1.81, "HSE06": 1.84, "DD-RSH-CAM": 2.06}, {"member": "Ag", "note": "A hydrogen-like model gives it in each method.", "r²SCAN": 0.03, "HSE06": 0.03, "DD-RSH-CAM": 0.03}, {"member": "Ta", "note": "It is (+1/−1) in r²SCAN. It isn't settled in HSE06 and DD-RSH-CAM. It was also given starting structures that our other runs suggested, which other members may have lacked. At a charge of +4 it has taken one Mg's site in r²SCAN, so the atom without a site is the host's.", "r²SCAN": 0.15}, {"member": "W", "note": "It was also given starting structures that our other runs suggested, which other members may have lacked. At a charge of +4 it has taken one Mg's site in r²SCAN, so the atom without a site is the host's.", "r²SCAN": 0.29, "HSE06": 0.23, "DD-RSH-CAM": 0.53}, {"member": "Pt", "r²SCAN": 1.92, "HSE06": 1.9, "DD-RSH-CAM": 2.27}, {"member": "Au", "note": "It is (+1/−1) in r²SCAN and HSE06.", "r²SCAN": 0.22, "HSE06": 0.12, "DD-RSH-CAM": 0.47}], "agreement": {"margin": 0.05, "all methods": {"on_each_member's_sign": {"agree": 17, "disagree": 0, "too_close_to_tell": 4}, "on_each_pair's_order": {"agree": 190, "disagree": 4, "too_close_to_tell": 16}}, "HSE06 against r²SCAN": {"on_each_member's_sign": {"agree": 17, "disagree": 0, "too_close_to_tell": 4}, "on_each_pair's_order": {"agree": 191, "disagree": 4, "too_close_to_tell": 15}, "mean_difference": -0.0776, "mean_absolute_difference_as_percent_of_the_mean_size": 8.7, "mean_absolute_difference_in_changes_between_members_as_percent_of_their_mean_size": 13.3}, "DD-RSH-CAM against r²SCAN": {"on_each_member's_sign": {"agree": 16, "disagree": 0, "too_close_to_tell": 4}, "on_each_pair's_order": {"agree": 177, "disagree": 0, "too_close_to_tell": 13}, "mean_difference": 0.243, "mean_absolute_difference_as_percent_of_the_mean_size": 24.1, "mean_absolute_difference_in_changes_between_members_as_percent_of_their_mean_size": 16.6}}}, {"quantity": "the acceptor level, at which it turns negative, in eV above the valence-band top", "methods_and_checks": ["Each member is one guest atom in a supercell at one k-point, corrected for the cell's size, and usually by a larger cell in r²SCAN, which in narrow gaps has four. With VASP its structures were searched for in PBEsol and relaxed in r²SCAN, with rVV10 where that is named. The hybrids HSE06 and DD-RSH-CAM, in our DFT code, start mainly from those and from each other's, and r²SCAN's levels are set against HSE06's band edges, so the three aren't independent. Spin–orbit coupling is left out. Where an element has several sites, members may be on different ones. A value that isn't settled is left out, and the members' own records have further doubts. On 104 measured levels r²SCAN was 14% of the gap off on average, which passed our mark. It missed on 3d metals on a site and in Ge. On 105 measured levels HSE06 was 13% of the gap off on average, which passed our mark. It missed on 3d metals on a site, on interstitials and in Ge. On 98 measured levels DD-RSH-CAM was 16% of the gap off on average, which passed our mark. It missed on 3d metals on a site, on interstitials, in Ge, on single acceptors, on interstitial hydrogen and on 3d metals. The tests of the method as it's run here weren't blind: the calculation, and our rules for which values count, were refined after results on those cases had been seen, though nothing was fitted to them. In earlier blind tests against measurement, all three passed our mark on hydrogen and missed it on single donors, and r²SCAN passed it on 3d metals and missed it on single acceptors. A level in the gap is never negative, so the tally of signs says nothing here."], "members": [{"member": "H", "note": "It is (+1/−1) in each method.", "r²SCAN": 1.74, "HSE06": 1.8, "DD-RSH-CAM": 2.16}, {"member": "B", "r²SCAN": 2.32, "HSE06": 2.33, "DD-RSH-CAM": 2.83}, {"member": "C", "r²SCAN": 2.03, "HSE06": 2.01, "DD-RSH-CAM": 2.52}, {"member": "N", "r²SCAN": 1.81, "HSE06": 1.78, "DD-RSH-CAM": 2.28}, {"member": "O", "note": "It is (0/−2) in each method.", "r²SCAN": 1.76, "HSE06": 1.87, "DD-RSH-CAM": 2.19}, {"member": "F", "note": "It is (+1/−1) in each method.", "r²SCAN": 0.52, "HSE06": 0.62, "DD-RSH-CAM": 0.9}, {"member": "Na", "note": "None was found in each method."}, {"member": "Al", "note": "It is (+1/−1) in DD-RSH-CAM. None was found in r²SCAN and HSE06. It was also given starting structures that our other runs suggested, which other members may have lacked. At a charge of +3 it has taken one Mg's site in r²SCAN, so the atom without a site is the host's. At a charge of +1 it has taken one Zn's site in r²SCAN, so the atom without a site is the host's.", "DD-RSH-CAM": 3.2}, {"member": "Si", "note": "None was found in HSE06. At a charge of +4 it has taken one Mg's site in r²SCAN, so the atom without a site is the host's.", "r²SCAN": 2.61, "DD-RSH-CAM": 3.19}, {"member": "P", "r²SCAN": 1.7, "HSE06": 1.66, "DD-RSH-CAM": 2.04}, {"member": "Ar", "note": "None is counted, though there may be one, in each method. Its charges are probably the host's."}, {"member": "K", "note": "None is counted, though there may be one, in each method."}, {"member": "Ti", "note": "None is counted, though there may be one, in each method."}, {"member": "Cr", "note": "None is counted, though there may be one, in each method."}, {"member": "Fe", "note": "None is counted, though there may be one, in each method."}, {"member": "Co", "note": "None is counted, though there may be one, in each method."}, {"member": "Ni", "note": "None was found in r²SCAN and HSE06. None is counted, though there may be one, in DD-RSH-CAM."}, {"member": "Cu", "note": "None was found in each method."}, {"member": "As", "note": "It is (+1/−1) in HSE06 and DD-RSH-CAM.", "r²SCAN": 1.77, "HSE06": 1.76, "DD-RSH-CAM": 2.13}, {"member": "Mo", "note": "None was found in each method."}, {"member": "Ru", "note": "None was found in each method."}, {"member": "Pd", "note": "None was found in each method."}, {"member": "Ag", "note": "None was found in each method."}, {"member": "Ta", "note": "It is (+1/−1) in r²SCAN. It isn't settled in HSE06 and DD-RSH-CAM. It was also given starting structures that our other runs suggested, which other members may have lacked. At a charge of +4 it has taken one Mg's site in r²SCAN, so the atom without a site is the host's.", "r²SCAN": 2.48}, {"member": "W", "note": "None was found in HSE06. It was also given starting structures that our other runs suggested, which other members may have lacked. At a charge of +4 it has taken one Mg's site in r²SCAN, so the atom without a site is the host's.", "r²SCAN": 2.5, "DD-RSH-CAM": 3.23}, {"member": "Pt", "note": "None was found in each method."}, {"member": "Au", "note": "It is (+1/−1) in r²SCAN and HSE06.", "r²SCAN": 2.42, "HSE06": 2.52, "DD-RSH-CAM": 2.96}], "agreement": {"margin": 0.05, "all methods": {"on_each_member's_sign": {"agree": 11, "disagree": 0}, "on_each_pair's_order": {"agree": 47, "disagree": 1, "too_close_to_tell": 7}}, "DD-RSH-CAM against r²SCAN": {"on_each_member's_sign": {"agree": 11, "disagree": 0}, "on_each_pair's_order": {"agree": 48, "disagree": 0, "too_close_to_tell": 7}, "mean_difference": 0.477, "mean_absolute_difference_as_percent_of_the_mean_size": 24.8, "mean_absolute_difference_in_changes_between_members_as_percent_of_their_mean_size": 20.8}, "HSE06 against r²SCAN": {"on_each_member's_sign": {"agree": 9, "disagree": 0}, "on_each_pair's_order": {"agree": 29, "disagree": 0, "too_close_to_tell": 7}, "mean_difference": 0.0311, "mean_absolute_difference_as_percent_of_the_mean_size": 3.0, "mean_absolute_difference_in_changes_between_members_as_percent_of_their_mean_size": 12.9}}}, {"quantity": "formation energy from the elements at 0 K, with the Fermi level in mid-gap, in eV", "methods_and_checks": ["The guest comes from its element at 0 K, and any atom that it replaces returns to its own, so no compound limits their chemical potentials. The Fermi level is in the middle of HSE06's gap, and each method has its own lowest charge there. The elements have r²SCAN's structures and magnetic orders in each method, but for weak moments and moves worth under 0.05 eV, and any change that r²SCAN found in a larger supercell is added in each. Unless it's noted otherwise, the r²SCAN and rev-vdW-DF2 values are VASP's, shifted by our DFT code's difference from it on single points in r²SCAN. The HSE06 value comes from the same code and supercells as its levels, with no dispersion forces. The rev-vdW-DF2 value comes from single points in VASP on r²SCAN's structures and spins, at each charge within 0.5 eV of the lowest in r²SCAN. HSE06's and rev-vdW-DF2's formation energies haven't been checked against measurements."], "members": [{"member": "H", "r²SCAN": 1.17, "HSE06": 1.16, "rev-vdW-DF2": 1.18}, {"member": "B", "r²SCAN": 3.67, "HSE06": 3.8, "rev-vdW-DF2": 3.58}, {"member": "C", "note": "The charge in mid-gap is 0 in r²SCAN, +1 in HSE06, +1 in rev-vdW-DF2.", "r²SCAN": 5.32, "HSE06": 5.56, "rev-vdW-DF2": 5.36}, {"member": "N", "r²SCAN": 3.33, "HSE06": 3.62, "rev-vdW-DF2": 3.27}, {"member": "O", "r²SCAN": -0.35, "HSE06": -0.16, "rev-vdW-DF2": -0.46}, {"member": "F", "r²SCAN": -2.56, "HSE06": -2.26, "rev-vdW-DF2": -2.44}, {"member": "Na", "r²SCAN": -0.34, "HSE06": -0.19, "rev-vdW-DF2": -0.2}, {"member": "Al", "note": "It was also given starting structures that our other runs suggested, which other members may have lacked. At a charge of +3 it has taken one Mg's site in r²SCAN, so the atom without a site is the host's. At a charge of +1 it has taken one Zn's site in r²SCAN, so the atom without a site is the host's.", "r²SCAN": 1.53, "HSE06": 1.46, "rev-vdW-DF2": 1.44}, {"member": "Si", "note": "At a charge of +4 it has taken one Mg's site in r²SCAN, so the atom without a site is the host's.", "r²SCAN": 3.5, "HSE06": 3.42, "rev-vdW-DF2": 3.05}, {"member": "P", "r²SCAN": 2.96, "HSE06": 3.0, "rev-vdW-DF2": 2.79}, {"member": "Ar", "note": "Its charges are probably the host's.", "r²SCAN": 3.45, "HSE06": 3.62, "rev-vdW-DF2": 3.24}, {"member": "K", "r²SCAN": 0.96, "HSE06": 1.19, "rev-vdW-DF2": 0.89}, {"member": "Ti", "note": "HSE06's value rests on elemental Ti, and a hybrid is poorly suited to a metal with partly filled d bands.", "r²SCAN": 0.9, "HSE06": 0.48, "rev-vdW-DF2": 1.26}, {"member": "Cr", "r²SCAN": 1.48, "rev-vdW-DF2": 2.04}, {"member": "Fe", "r²SCAN": 2.03, "rev-vdW-DF2": 2.36}, {"member": "Co", "r²SCAN": 1.67, "rev-vdW-DF2": 2.18}, {"member": "Ni", "note": "The charge in mid-gap is +1 in r²SCAN, +1 in HSE06, 0 in rev-vdW-DF2. HSE06's value rests on elemental Ni, and a hybrid is poorly suited to a magnetic metal.", "r²SCAN": 1.72, "HSE06": 0.87, "rev-vdW-DF2": 1.79}, {"member": "Cu", "r²SCAN": 1.14, "HSE06": 0.82, "rev-vdW-DF2": 1.12}, {"member": "As", "r²SCAN": 2.94, "HSE06": 3.0, "rev-vdW-DF2": 2.76}, {"member": "Mo", "note": "HSE06's value rests on elemental Mo, and a hybrid is poorly suited to a metal with partly filled d bands.", "r²SCAN": 3.71, "HSE06": 3.44, "rev-vdW-DF2": 3.91}, {"member": "Ru", "note": "HSE06's value rests on elemental Ru, and a hybrid is poorly suited to a metal with partly filled d bands.", "r²SCAN": 3.22, "HSE06": 2.66, "rev-vdW-DF2": 3.43}, {"member": "Pd", "note": "HSE06's value rests on elemental Pd, and a hybrid is poorly suited to a metal with partly filled d bands.", "r²SCAN": 1.38, "HSE06": 0.96, "rev-vdW-DF2": 1.33}, {"member": "Ag", "r²SCAN": 1.45, "HSE06": 1.36, "rev-vdW-DF2": 1.43}, {"member": "Ta", "note": "It was also given starting structures that our other runs suggested, which other members may have lacked. At a charge of +4 it has taken one Mg's site in r²SCAN, so the atom without a site is the host's.", "r²SCAN": 3.44, "rev-vdW-DF2": 3.72}, {"member": "W", "note": "HSE06's value rests on elemental W, and a hybrid is poorly suited to a metal with partly filled d bands. It was also given starting structures that our other runs suggested, which other members may have lacked. At a charge of +4 it has taken one Mg's site in r²SCAN, so the atom without a site is the host's.", "r²SCAN": 5.08, "HSE06": 4.93, "rev-vdW-DF2": 5.12}, {"member": "Pt", "note": "HSE06's value rests on elemental Pt, and a hybrid is poorly suited to a metal with partly filled d bands.", "r²SCAN": 1.97, "HSE06": 1.77, "rev-vdW-DF2": 2.08}, {"member": "Au", "r²SCAN": 1.78, "HSE06": 1.84, "rev-vdW-DF2": 1.9}], "agreement": {"margin": 0.1, "all methods": {"on_each_member's_sign": {"agree": 27, "disagree": 0}, "on_each_pair's_order": {"agree": 305, "disagree": 22, "too_close_to_tell": 24}}, "rev-vdW-DF2 against r²SCAN": {"on_each_member's_sign": {"agree": 27, "disagree": 0}, "on_each_pair's_order": {"agree": 321, "disagree": 9, "too_close_to_tell": 21}, "mean_difference": 0.0585, "mean_absolute_difference_as_percent_of_the_mean_size": 7.3, "mean_absolute_difference_in_changes_between_members_as_percent_of_their_mean_size": 13.4}, "HSE06 against r²SCAN": {"on_each_member's_sign": {"agree": 23, "disagree": 0}, "on_each_pair's_order": {"agree": 226, "disagree": 12, "too_close_to_tell": 15}, "mean_difference": -0.0687, "mean_absolute_difference_as_percent_of_the_mean_size": 9.7, "mean_absolute_difference_in_changes_between_members_as_percent_of_their_mean_size": 16.4}}}, {"quantity": "its charge with the Fermi level in mid-gap", "methods_and_checks": ["Each member is one guest atom in a supercell at one k-point, corrected for the cell's size, and usually by a larger cell in r²SCAN, which in narrow gaps has four. With VASP its structures were searched for in PBEsol and relaxed in r²SCAN, with rVV10 where that is named. The hybrids HSE06 and DD-RSH-CAM, in our DFT code, start mainly from those and from each other's, and r²SCAN's levels are set against HSE06's band edges, so the three aren't independent. Spin–orbit coupling is left out. Where an element has several sites, members may be on different ones. A value that isn't settled is left out, and the members' own records have further doubts. On 104 measured levels r²SCAN was 14% of the gap off on average, which passed our mark. It missed on 3d metals on a site and in Ge. On 105 measured levels HSE06 was 13% of the gap off on average, which passed our mark. It missed on 3d metals on a site, on interstitials and in Ge. On 98 measured levels DD-RSH-CAM was 16% of the gap off on average, which passed our mark. It missed on 3d metals on a site, on interstitials, in Ge, on single acceptors, on interstitial hydrogen and on 3d metals. The tests of the method as it's run here weren't blind: the calculation, and our rules for which values count, were refined after results on those cases had been seen, though nothing was fitted to them. In earlier blind tests against measurement, all three passed our mark on hydrogen and missed it on single donors, and r²SCAN passed it on 3d metals and missed it on single acceptors. In the tallies, a charge of 0 or two equal charges count as too close to tell."], "members": [{"member": "H", "r²SCAN": 1.0, "HSE06": 1.0, "DD-RSH-CAM": 1.0}, {"member": "B", "r²SCAN": 1.0, "HSE06": 1.0, "DD-RSH-CAM": 1.0}, {"member": "C", "r²SCAN": 0.0, "HSE06": 1.0, "DD-RSH-CAM": 0.0}, {"member": "N", "r²SCAN": 0.0, "HSE06": 0.0, "DD-RSH-CAM": 0.0}, {"member": "O", "r²SCAN": 0.0, "HSE06": 0.0, "DD-RSH-CAM": 0.0}, {"member": "F", "r²SCAN": -1.0, "HSE06": -1.0, "DD-RSH-CAM": -1.0}, {"member": "Na", "r²SCAN": 1.0, "HSE06": 1.0, "DD-RSH-CAM": 1.0}, {"member": "Al", "note": "It was also given starting structures that our other runs suggested, which other members may have lacked. At a charge of +3 it has taken one Mg's site in r²SCAN, so the atom without a site is the host's. At a charge of +1 it has taken one Zn's site in r²SCAN, so the atom without a site is the host's.", "r²SCAN": 3.0, "HSE06": 3.0, "DD-RSH-CAM": 3.0}, {"member": "Si", "note": "At a charge of +4 it has taken one Mg's site in r²SCAN, so the atom without a site is the host's.", "r²SCAN": 2.0, "HSE06": 2.0, "DD-RSH-CAM": 2.0}, {"member": "P", "r²SCAN": 1.0, "HSE06": 1.0, "DD-RSH-CAM": 1.0}, {"member": "Ar", "note": "Its charges are probably the host's.", "r²SCAN": 0.0, "HSE06": 0.0, "DD-RSH-CAM": 0.0}, {"member": "K", "r²SCAN": 1.0, "HSE06": 1.0, "DD-RSH-CAM": 1.0}, {"member": "Ti", "r²SCAN": 2.0, "HSE06": 2.0, "DD-RSH-CAM": 2.0}, {"member": "Cr", "r²SCAN": 1.0}, {"member": "Fe", "r²SCAN": 1.0, "DD-RSH-CAM": 2.0}, {"member": "Co", "r²SCAN": 1.0, "DD-RSH-CAM": 2.0}, {"member": "Ni", "r²SCAN": 1.0, "HSE06": 1.0}, {"member": "Cu", "r²SCAN": 1.0, "HSE06": 1.0, "DD-RSH-CAM": 1.0}, {"member": "As", "r²SCAN": 1.0, "HSE06": 1.0, "DD-RSH-CAM": 1.0}, {"member": "Mo", "r²SCAN": 2.0, "HSE06": 2.0, "DD-RSH-CAM": 2.0}, {"member": "Ru", "r²SCAN": 1.0, "HSE06": 1.0, "DD-RSH-CAM": 1.0}, {"member": "Pd", "r²SCAN": 0.0, "HSE06": 0.0, "DD-RSH-CAM": 0.0}, {"member": "Ag", "r²SCAN": 1.0, "HSE06": 1.0, "DD-RSH-CAM": 1.0}, {"member": "Ta", "note": "It was also given starting structures that our other runs suggested, which other members may have lacked. At a charge of +4 it has taken one Mg's site in r²SCAN, so the atom without a site is the host's.", "r²SCAN": 2.0}, {"member": "W", "note": "It was also given starting structures that our other runs suggested, which other members may have lacked. At a charge of +4 it has taken one Mg's site in r²SCAN, so the atom without a site is the host's.", "r²SCAN": 2.0, "HSE06": 2.0, "DD-RSH-CAM": 2.0}, {"member": "Pt", "r²SCAN": 0.0, "HSE06": 0.0, "DD-RSH-CAM": 0.0}, {"member": "Au", "r²SCAN": 1.0, "HSE06": 1.0, "DD-RSH-CAM": 1.0}], "agreement": {"all methods": {"on_each_member's_sign": {"agree": 19, "disagree": 0, "too_close_to_tell": 6}, "on_each_pair's_order": {"agree": 182, "disagree": 0, "too_close_to_tell": 116}}, "DD-RSH-CAM against r²SCAN": {"on_each_member's_sign": {"agree": 18, "disagree": 0, "too_close_to_tell": 6}, "on_each_pair's_order": {"agree": 181, "disagree": 0, "too_close_to_tell": 95}, "mean_difference": 0.0833, "mean_absolute_difference_as_percent_of_the_mean_size": 8.3, "mean_absolute_difference_in_changes_between_members_as_percent_of_their_mean_size": 16.9}, "HSE06 against r²SCAN": {"on_each_member's_sign": {"agree": 17, "disagree": 0, "too_close_to_tell": 6}, "on_each_pair's_order": {"agree": 166, "disagree": 0, "too_close_to_tell": 87}, "mean_difference": 0.0435, "mean_absolute_difference_as_percent_of_the_mean_size": 4.3, "mean_absolute_difference_in_changes_between_members_as_percent_of_their_mean_size": 8.9}}}, {"quantity": "the distance from the guest to its nearest atom at that charge, in Å", "methods_and_checks": ["It is VASP's, in the first supercell, after a search in PBEsol, and wasn't checked against measurement. Each functional relaxes from the last one's structure, and stops once it's predicted to gain under 8 meV more (16 in r²SCAN, after its first step), so distances may be a few hundredths of an Å off its own minimum, or still the last one's."], "members": [{"member": "H", "r²SCAN": 1.48}, {"member": "B", "r²SCAN": 1.96}, {"member": "C", "r²SCAN": 1.83}, {"member": "N", "r²SCAN": 1.84}, {"member": "O", "r²SCAN": 1.84}, {"member": "F", "r²SCAN": 1.95}, {"member": "Na", "r²SCAN": 2.71}, {"member": "Al", "note": "It was also given starting structures that our other runs suggested, which other members may have lacked. At a charge of +3 it has taken one Mg's site in r²SCAN, so the atom without a site is the host's. At a charge of +1 it has taken one Zn's site in r²SCAN, so the atom without a site is the host's."}, {"member": "Si", "note": "At a charge of +4 it has taken one Mg's site in r²SCAN, so the atom without a site is the host's.", "r²SCAN": 2.5}, {"member": "P", "r²SCAN": 2.25}, {"member": "Ar", "note": "Its charges are probably the host's.", "r²SCAN": 2.46}, {"member": "K", "r²SCAN": 2.78}, {"member": "Ti", "r²SCAN": 2.72}, {"member": "Cr", "r²SCAN": 2.49}, {"member": "Fe", "r²SCAN": 2.35}, {"member": "Co", "r²SCAN": 2.59}, {"member": "Ni", "r²SCAN": 2.3}, {"member": "Cu", "r²SCAN": 2.49}, {"member": "As", "r²SCAN": 2.32}, {"member": "Mo", "r²SCAN": 2.66}, {"member": "Ru", "r²SCAN": 2.62}, {"member": "Pd", "r²SCAN": 2.63}, {"member": "Ag", "r²SCAN": 2.61}, {"member": "Ta", "note": "It was also given starting structures that our other runs suggested, which other members may have lacked. At a charge of +4 it has taken one Mg's site in r²SCAN, so the atom without a site is the host's.", "r²SCAN": 2.74}, {"member": "W", "note": "It was also given starting structures that our other runs suggested, which other members may have lacked. At a charge of +4 it has taken one Mg's site in r²SCAN, so the atom without a site is the host's.", "r²SCAN": 2.59}, {"member": "Pt", "r²SCAN": 2.35}, {"member": "Au", "r²SCAN": 2.39}]}]}